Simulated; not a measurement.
{"reaction": "IrCp(CO)2 + Al(CH3)3 → Ir(CH3)(CO)2 + Al(CH3)2Cp", "what": "Exchange of ligands in the gas: Cp on Ir changes places with CH3 on the Al of Al(CH3)3.", "abbreviations": {"Cp": "cyclopentadienyl, C5H5"}, "about": "One reaction of two uncharged molecules in the gas. The first is a precursor for atomic layer or chemical vapour deposition, a fragment of one or the product of its earlier exchanges, and the other a co-reactant, etchant, by-product or radical that it may meet. Such reactions run where doses overlap, and are only analogues of those on a surface. The reaction was listed by rule, so the same pair may react faster in another way, and its molecules may never have been made. Each is taken as a monomer, though some, such as BH3 and many of Al's, dimerise. Formulas show which atoms are joined, and no multiple bonds.", "method": {"program": "PySCF 2.15.1, in Gaussian basis sets with density fitting. Elements beyond Kr have scalar-relativistic core potentials, and lighter ones no relativity.", "search": "The learned potential OrbMol-v2 searched each molecule's shapes, conformers and spins. It sought the path from random guesses with the bonds half made, and by drawing the free molecules together, and followed each saddle down on both sides. Isomers of one complex are taken to interconvert freely.", "structures": "The lowest few forms of each molecule and the lowest path's saddles were relaxed in ωB97X-D3(BJ), in def2-TZVP with def2-SVP on C and H. So were that path's intermediates, and the reactants' complex and the deepest one where the potential binds them by over 34 kJ/mol, in one whole spin. That functional also gave the harmonic vibrations (by finite differences), the dipoles, the Mayer bond orders and the Hirshfeld charges, whose free atoms are spherical, spin-restricted Hartree–Fock ones.", "energies": "Single points on those structures in def2-TZVPD, with no counterpoise correction. ωB97M-V is the main method, and each molecule has the spin that is lowest in it. Open shells are unrestricted, and so is a singlet saddle, pair's complex or molecule with a partly filled d shell, where ωB97X-D3(BJ) finds that lower. Those states were tested for stability only in that functional, from which the others start. The d⁰ molecules of Cr, Ru and Os were tested too, unless a doubt says otherwise, but are taken as open shells only where all four functionals prefer that by 8 kJ/mol or more, since exact exchange favours it. Other singlet molecules are restricted and untested. r²SCAN has no exact exchange, and usually puts barriers too low. Spin–orbit coupling is left out, but for the levels of free O, OH and halogen atoms, which are from separate first-order PBE0 runs in our DFT code.", "CCSD(T)": "On restricted Hartree–Fock orbitals with a frozen core, in def2-TZVPP, plus MP2's change on going to def2-QZVPP. It isn't extrapolated to a complete basis. Transition metals' outer s and p shells, and the d shells of Ga to Br and In to I, are correlated in these valence bases with no counterpoise correction, which overbinds their saddles and complexes (by up to 26 kJ/mol, or 39%, in a few tests in MP2).", "thermal_terms": "Ideal gases at 1 bar, of rigid rotors with unscaled harmonic vibrations, each in one conformer. The entropy of modes under about 100 cm⁻¹ is damped by Grimme's formula. All the methods share these terms.", "rates": "Transition-state theory from the free reactants over each saddle, with Eckart's tunnelling. That is in series with their meeting, as hard spheres 5 Å across, and with the products' parting, by detailed balance with such a meeting (or for a single product, with its falling apart at kT/h). They're forward rates, in the limit of high pressure, with any complex in a steady state. An error of 10 kJ/mol changes one eightfold at 300 °C. The shared entropies' error can be tenfold too, and isn't in the spread."}, "known_errors": ["Against measurements on small molecules, ωB97M-V missed three of our five marks. Its reaction enthalpies are off by 7 kJ/mol on average (8%) in 27 cases with no transition metal, which passed, and by 20 (24%) in 14 with one, which missed. Its 16 rates of abstraction are off threefold on average, which passed. Its 12 other rates are off twentyfold, and their changes between like cases by 106%, which missed. The worst are its only two of transition metals: Ti(NMe2)4 with NH3 is ten million times too slow, for no known reason, and Fe(CO)4 with H2, which changes spin, 20,000 times too fast. Its 20 activation energies are off by 7 kJ/mol (42%), which missed. In that order CCSD(T), which lacks that Ti case, is off by 6%, 16%, elevenfold, eightfold and 21%. Four more cases have no calculated rate. Nearly all the rates are of silanes and germanes, and none is of Mo, W, Ru, Rh or Ir, nor of an exchange between centres, a silylation, an addition to an oxo or a transfer of O.", "In 47 random cases with a rate, most of them small, a separate search from other random starts gave one over ten times higher in 1 (2%), by 300,000 times, and over ten times lower in 2.", "DFT refines only the potential's lowest saddle for a stage, unless that fails. "], "molecules": {"IrCp(CO)2": {"spin": "singlet", "reacting_bonds": ["Ir–C 2.24 Å, order 0.39; summed over that group's 5 donor atoms, 1.81"], "charges_e": ["Ir +0.04"], "dipole_D": 3.57, "symmetry_number": 1}, "Al(CH3)3": {"spin": "singlet", "reacting_bonds": ["Al–C 1.96 Å, order 1.05"], "dipole_D": 0.01, "symmetry_number": 6}, "Ir(CH3)(CO)2": {"spin": "singlet", "reacting_bonds": ["Ir–C 2.06 Å, order 0.90"], "charges_e": ["Ir +0.12"], "dipole_D": 1.87, "symmetry_number": 1}, "Al(CH3)2Cp": {"spin": "singlet", "reacting_bonds": ["Al–C 2.26 Å, order 0.42; summed over that group's 5 donor atoms, 1.88"], "charges_e": ["Al +0.50"], "dipole_D": 0.93, "symmetry_number": 1}}, "reaction_enthalpy_at_298_K_kJ_mol": {"ωB97M-V": 169.1, "PW6B95-D3(BJ)": 159.5, "PBE0-D3(BJ)": 162.1, "r²SCAN-D4": 153.5, "CCSD(T)": 184.8, "range": "31.3 kJ/mol, 19% of their mean size", "signs": "agree"}, "of_which_zero_point_kJ_mol": -1.7, "reaction_entropy_at_298_K_J_mol_K": 19.4, "ωB97M-V_reaction_free_energy_at_1_bar_kJ_mol": {"100 °C": 161.8, "200 °C": 159.7, "300 °C": 157.5, "400 °C": 155.4}, "paths": [{"whole_spin": "singlet", "tries": 192, "path": "The lowest found. A lower one may exist.", "stages": [{"imaginary_mode_cm-1": "170i", "enthalpy_over_the_free_reactants_at_298_K_kJ_mol": {"ωB97M-V": 103.5, "PW6B95-D3(BJ)": 92.4, "PBE0-D3(BJ)": 96.3, "r²SCAN-D4": 88.9, "range": "14.6 kJ/mol, 15% of their mean size", "signs": "agree"}, "of_which_zero_point_kJ_mol": 3.7, "entropy_at_298_K_J_mol_K": -188.0, "parting": ["Ir–C 2.26 Å, order 0.41; summed over that group's 5 donor atoms, 1.20", "Al–C 2.00 Å, order 0.92"], "forming": ["Ir–C 2.89 Å, order 0.14", "Al–C 2.48 Å, order 0.24; summed over that group's 5 donor atoms, 0.28"], "charge_on_the_first_reactants_atoms_e": 0.21, "structure_Å": "Ir 0.00 0.00 0.00; C 2.37 0.44 -1.17; H 2.71 0.39 -2.21; C 1.57 1.50 -0.65; H 1.13 2.30 -1.23; C 1.60 1.39 0.78; H 1.21 2.14 1.47; C 2.52 0.33 1.13; H 2.76 0.01 2.14; C 3.01 -0.22 -0.04; H 3.68 -1.07 -0.12; C -1.27 1.09 0.68; O -2.06 1.81 1.11; C -1.37 -1.19 -0.52; O -2.24 -1.86 -0.84; Al 1.49 -1.70 -2.06; C 0.12 -1.25 -3.39; H 0.55 -1.26 -4.41; H -0.70 -1.99 -3.39; H -0.35 -0.26 -3.24; C 1.08 -2.65 -0.35; H 2.04 -3.15 -0.15; H 0.83 -2.19 0.62; H 0.32 -3.43 -0.52; C 3.23 -2.27 -2.80; H 3.58 -1.60 -3.60; H 3.10 -3.26 -3.26; H 4.04 -2.36 -2.06"}, {"no_saddle_in_DFT": "The potential has one between an intermediate with both the old and the new bonds and the products' complex. DFT converged no saddle from it.", "electronic_energy_of_the_potentials_saddle_over_the_free_reactants_kJ_mol": {"ωB97M-V": 5.6, "PW6B95-D3(BJ)": -2.7, "PBE0-D3(BJ)": -4.8, "r²SCAN-D4": -10.4, "range": "16.0 kJ/mol, of values near zero", "signs": "differ"}}], "lowest_complexes_found": [{"what": "the reactants' complex", "enthalpy_over_the_free_reactants_at_298_K_kJ_mol": {"ωB97M-V": -66.4, "PW6B95-D3(BJ)": -63.5, "PBE0-D3(BJ)": -62.8, "r²SCAN-D4": -59.9, "range": "6.5 kJ/mol, 10% of their mean size", "signs": "agree"}, "entropy_at_298_K_J_mol_K": -192.3, "parting": ["Ir–C 2.23 Å, order 0.42; summed over that group's 5 donor atoms, 1.86", "Al–C 1.98 Å, order 1.03"], "forming": ["Ir–C 3.66 Å, order 0.00", "Al–C 3.24 Å, order 0.06"], "other_bonds_between_the_two": ["Ir–Al 2.73 Å, order 0.33"], "charge_on_the_first_reactants_atoms_e": 0.39}, {"what": "the products' complex", "enthalpy_over_the_free_reactants_at_298_K_kJ_mol": {"ωB97M-V": -2.7, "PW6B95-D3(BJ)": -3.4, "PBE0-D3(BJ)": -12.6, "r²SCAN-D4": -20.6, "range": "17.9 kJ/mol, 182% of their mean size", "signs": "agree"}, "entropy_at_298_K_J_mol_K": -185.8, "parting": ["Ir–C 2.23 Å, order 0.53; summed over that group's 5 donor atoms, 0.60", "Al–C 3.39 Å, order 0.04"], "forming": ["Ir–C 2.11 Å, order 0.88", "Al–C 2.33 Å, order 0.39; summed over that group's 5 donor atoms, 0.70"], "other_bonds_between_the_two": ["Ir–Al 2.45 Å, order 0.66"], "charge_on_the_first_reactants_atoms_e": 0.15}]}], "rates": {"°C": [100, 200, 300, 400], "log10_rate_constant_cm3_per_molecule_and_s": {"ωB97M-V": [-32.3, -27.6, -25.3, -23.7], "PW6B95-D3(BJ)": [-30.9, -26.5, -24.3, -22.8], "PBE0-D3(BJ)": [-31.3, -26.8, -24.6, -23.1], "r²SCAN-D4": [-30.1, -26.0, -23.9, -22.6], "range": [2.2, 1.6, 1.4, 1.1]}, "ωB97M-V_log10_chance_per_collision": [-22.7, -18.1, -15.8, -14.3], "ωB97M-V_limited_at_300_°C_by": "a saddle", "ωB97M-V_tunnelling_factor_at_the_highest_saddle": [1.0, 1.0, 1.0, 1.0]}, "doubts": ["Some of these results are doubtful; see the notes after them."], "notes_on_the_results": {"doubts": ["A stage of the singlet path has no saddle in DFT, and its rate takes that stage to be no bottleneck."]}, "run_times": ["search over shapes, conformers and spins, with the learned potential OrbMol-v2, 4 runs (9 to 19 atoms): 26 to 77 s each on 4 vCPUs (AMD EPYC).", "ωB97X-D3(BJ) relaxations and vibrations, and single points in four functionals, in PySCF, 3 runs (9 to 19 atoms): 280 to 1,219 s each on 8 vCPUs (AMD EPYC, Intel Xeon).", "ωB97X-D3(BJ) relaxations and vibrations, and single points in four functionals, in PySCF (13 atoms): 320 s on 4 vCPUs (AMD EPYC).", "search for a reaction's path, with the learned potential OrbMol-v2, 2 runs (28 atoms): 1,568 to 2,487 s each on 16 vCPUs (AMD EPYC).", "ωB97X-D3(BJ) saddle search and vibrations, and single points in four functionals, in PySCF, 2 runs (28 atoms): 2,707 to 30,975 s each on 16 vCPUs (AMD EPYC).", "ωB97X-D3(BJ) relaxation of a complex, its vibrations, and single points in four functionals, in PySCF, 2 runs (28 atoms): 3,715 to 5,872 s each on 16 vCPUs (AMD EPYC).", "CCSD(T) in a triple-zeta basis, and MP2 in that and a quadruple-zeta one, in PySCF (15 atoms): 4,199 s on 32 vCPUs (AMD EPYC).", "CCSD(T) in a triple-zeta basis, and MP2 in that and a quadruple-zeta one, in PySCF (13 atoms): 398 s on 8 vCPUs (AMD EPYC).", "CCSD(T) in a triple-zeta basis, and MP2 in that and a quadruple-zeta one, in PySCF, 2 runs (9 to 19 atoms): 709 to 1,857 s each on 16 vCPUs (AMD EPYC)."]}